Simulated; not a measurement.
{"formula": "ThTeS", "space_group": "Pnma", "property": "band gap", "method": {"name": "HSE06, without phonons or spin–orbit coupling, but for the values that name the coupling", "program": "dft", "known_error": "In our tests on 27 semiconductors to which it gave under 1 eV, HSE06 missed the measured gap by 0.2 eV on average."}, "notes": ["The change that spin–orbit coupling makes to the gap is from HSE06 made self-consistent with it.", "In our tests on 16 gaps under 4 eV, HSE06 with the coupling was 0.2 eV narrower than measured on average, and it can be 1 eV narrower in an ionic crystal.", "The remaining notes are on the crystal's structure and ground state.", "The ground state's two gaps alone don't show whether spin–orbit coupling has inverted the bands."], "structure": {"cell": {"a": 7.849, "b": 4.475, "c": 8.983}, "sites": [["Th", "4c", 0.2129, 0.25, 0.1222], ["Te", "4c", 0.4715, 0.25, 0.8367], ["S", "4c", 0.3545, 0.25, 0.4317]], "relaxed_in": "r²SCAN+rVV10", "starting_structure": "a guess, made by putting other elements into another crystal's structure, and relaxing or resizing it with learned potentials"}, "values": {"band_gap_eV": 0.71, "gap_type": "direct", "valence_top_at": "Γ", "conduction_bottom_at": "Γ", "least_direct_gap_eV": 0.71, "band_gap_with_spin_orbit_eV": 0.46, "least_direct_gap_with_spin_orbit_eV": 0.46}, "ground_state": {"method": "r²SCAN+rVV10", "program": "dft", "energy_above_hull_meV_per_atom": 0, "band_gap_eV": 0.43, "band_gap_with_spin_orbit_eV": 0.26, "magnetic_order": "none"}, "run_times": {"this_property": ["HSE06 single point, 3 runs (12 atoms): from 7 s (18 k-points) to 28 s (54 k-points) on 16 vCPUs, summing to 48 s.", "HSE06+SOC single point with band energies, 2 runs (12 atoms, 45 k-points): 2.8 min (bands at 1 k-point) and 5.3 min (bands at 7 k-points) on 32 vCPUs (Intel Xeon).", "Together these used 4.6 vCPU-hours."]}}